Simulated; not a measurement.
{"series": "Core-level shifts of the host's atoms around a guest on a site of O next to an interstitial H in rock-salt MgO", "what_changes": "the guest and the charge, and with them at times the shape or the kind of site", "about": "These values are gathered from the members' own records, and the series may have further members that aren't given here. A pair of members is compared in the methods that have both. The methods disagree on it if two put it in opposite orders, each by more than any stated margin, and it's otherwise too close to tell if one is within that margin. Signs are counted likewise. A percentage is null where the mean size is within the margin. Agreement between methods doesn't show that they're right.", "quantities": [{"quantity": "the Mg 2p shift of the defect's own Mg, or else of the one whose bonds it changes most, or if our count of bonds finds none, of the one within 5.5 Å that has the largest initial-state shift, against its own site in the perfect crystal (or, if it's on none, the mean of the sites), in eV", "methods_and_checks": ["Each is a ΔSCF shift in VASP, with a whole core hole, on r²SCAN's structure in a cell of 160 sites, and is positive for a higher binding energy. A small v is a vacancy. This method missed its lab check: r²SCAN's shifts of hosts' atoms were a mean 56% off those measured for the same bonds at surfaces, at interfaces and in films, mostly too large at charged defects and too small at neutral ones, and its shifts of guests were 89% off. That of Si–H in silicon had the wrong sign, and no metal's line was checked. In our test on one pair of gas molecules, the frozen core of this PAW file for Mg made the Mg 2p shift 13% larger than all-electron ΔSCF's in PySCF."], "members": [{"member": "F_O–H_i(0)", "note": "The Mg is on or near a site of its own, 1.9 Å from the nearest part of the defect, and has 1 F at 1.89 Å and 5 O at 2.00 to 2.15 Å.", "r²SCAN": 0.15, "HSE06": 0.16, "PBEsol": 0.15}, {"member": "N_O–H_i(0)", "note": "The Mg is on or near a site of its own, 1.9 Å from the nearest part of the defect, and has 1 H at 1.86 Å, 5 O at 2.02 to 2.16 Å and 1 N at 2.21 Å.", "r²SCAN": -0.01, "HSE06": -0.01, "PBEsol": -0.01}], "agreement": {"margin": 0.1, "all methods": {"on_each_member's_sign": {"agree": 1, "disagree": 0, "too_close_to_tell": 1}, "on_each_pair's_order": {"agree": 1, "disagree": 0}}, "HSE06 against r²SCAN": {"on_each_member's_sign": {"agree": 1, "disagree": 0, "too_close_to_tell": 1}, "on_each_pair's_order": {"agree": 1, "disagree": 0}, "mean_difference": 0.005, "mean_absolute_difference_as_percent_of_the_mean_size": null, "mean_absolute_difference_in_changes_between_members_as_percent_of_their_mean_size": 6.3}, "PBEsol against r²SCAN": {"on_each_member's_sign": {"agree": 1, "disagree": 0, "too_close_to_tell": 1}, "on_each_pair's_order": {"agree": 1, "disagree": 0}, "mean_difference": 0.0, "mean_absolute_difference_as_percent_of_the_mean_size": null, "mean_absolute_difference_in_changes_between_members_as_percent_of_their_mean_size": 0.0}}}, {"quantity": "the O 1s shift of any O that is bonded to H, or else of the defect's own O, or else of the one whose bonds it changes most, or if our count of bonds finds none, of the one within 5.5 Å that has the largest initial-state shift, against its own site in the perfect crystal (or, if it's on none, the mean of the sites), in eV", "methods_and_checks": ["Each is a ΔSCF shift in VASP, with a whole core hole, on r²SCAN's structure in a cell of 160 sites, and is positive for a higher binding energy. A small v is a vacancy. This method missed its lab check: r²SCAN's shifts of hosts' atoms were a mean 56% off those measured for the same bonds at surfaces, at interfaces and in films, mostly too large at charged defects and too small at neutral ones, and its shifts of guests were 89% off. That of Si–H in silicon had the wrong sign, and no metal's line was checked."], "members": [{"member": "F_O–H_i(0)", "note": "The O is on or near a site of its own, 2.3 Å from the nearest part of the defect, and has 6 Mg at 2.03 to 2.16 Å. It was chosen for its initial-state shift.", "r²SCAN": -0.33, "HSE06": -0.32, "PBEsol": -0.3}, {"member": "N_O–H_i(0)", "note": "The O is on or near a site of its own, 3.7 Å from the nearest part of the defect, and has 6 Mg at 2.02 to 2.12 Å. It was chosen for its initial-state shift.", "r²SCAN": 0.1, "HSE06": 0.1, "PBEsol": 0.1}], "agreement": {"margin": 0.1, "all methods": {"on_each_member's_sign": {"agree": 1, "disagree": 0, "too_close_to_tell": 1}, "on_each_pair's_order": {"agree": 1, "disagree": 0}}, "HSE06 against r²SCAN": {"on_each_member's_sign": {"agree": 1, "disagree": 0, "too_close_to_tell": 1}, "on_each_pair's_order": {"agree": 1, "disagree": 0}, "mean_difference": 0.005, "mean_absolute_difference_as_percent_of_the_mean_size": 2.3, "mean_absolute_difference_in_changes_between_members_as_percent_of_their_mean_size": 2.3}, "PBEsol against r²SCAN": {"on_each_member's_sign": {"agree": 1, "disagree": 0, "too_close_to_tell": 1}, "on_each_pair's_order": {"agree": 1, "disagree": 0}, "mean_difference": 0.015, "mean_absolute_difference_as_percent_of_the_mean_size": 7.0, "mean_absolute_difference_in_changes_between_members_as_percent_of_their_mean_size": 7.0}}}]}